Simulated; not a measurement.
{"material": "I4/mmm TiAl₃(112) on F-43m BN(110)", "family": "metals on semiconductors and insulators", "design": {"substrate": "BN F-43m", "film": "TiAl3", "fit": 1}, "method": "One abrupt interface between two stoichiometric slabs in vacuum, at 0 K, with the film strained to the substrate. Indices are on the axes of each space group's standard setting. Each crystal was relaxed beforehand in r²SCAN+rVV10 in VASP. The learned potential PET-MAD ranked its faces and endings, and with D3 chose the arrangement, and but for magnetic metals and some other magnets set the film's thinning and inner displacements and each slab's far face, which DFT holds as they are. r²SCAN+rVV10 in our DFT code (PAW, 480 eV, dipole correction) relaxed up to 6 Å on each side of the interface, and the same atoms of each slab alone, for up to three pairs of endings. The values are those of the pair with the highest work of separation less the cost of its two cuts, which is the potential's less what the bare slabs gain in DFT. Band edges are those of the unstrained bulk crystals in HSE06, plus any spin–orbit shift from r²SCAN in VASP, lined up by the atoms' potentials in each slab's middle, and followed to the interface along any field there.", "check_against_measurements": {"summary": "The barriers were compared with published measurements on 249 pairs, whatever face was measured and with a pair's two barriers related by its measured gap, and were 0.45 eV off for electrons and 0.53 for holes (root mean square), with the largest misses on wide gaps. Their differences between two substrates under one metal beat predicting none, though for electrons only narrowly without the gaps of over 5 eV, but those between two metals on one substrate didn't: they were 0.44 eV off against 0.38, though 70% of those measured at 0.2 eV or more had the right sign. The works were compared with those of 62 pairs, mostly from liquid drops on ceramics or glass and then raised by 28% (the median by which the solid metals' calculated surface energies exceed their liquids' measured surface tensions), and were 0.76 J/m² too high on average, most of all on nitrides, SiC and diamond, and their differences were worse than predicting none (1.04 against 0.54 J/m²). The dipole is unchecked. Where two metals' barriers were calculated to differ by 0.65 eV or more, the measured difference was typically a third of that, so a ranking of metals is the calculation's, and may not hold in real contacts. The 25 electron barriers that were calculated at 0.6 eV or less, with 1.5 eV or more for holes, were 0.5 eV too low on average. About a fifth of the library was added after this comparison: most of its magnets, ordered alloys and semimetals, every crystal of over 24 atoms, and those with Pr, Nd or a noble gas. Eleven electron barriers with those metals, seven of them Cr's, were then 0.77 eV off, or 0.43 without Cr on BN, which was 2.2 eV too low. Three more were stopped unfinished.", "properties": {"electron barrier": {"bar": "missed, with an error in a change of substrate of 0.63 eV, against a bar of 0.40 and 1.31 for predicting no change", "least_change_taken_as_resolved": "0.65 eV"}, "hole barrier": {"bar": "missed, with an error in a change of substrate of 0.80 eV, against a bar of 0.40 and 1.71 for predicting no change", "least_change_taken_as_resolved": "0.8 eV"}}, "failed": {"a barrier's change between two metals on one substrate": "an error of 0.44 eV, against a bar of 0.40 and 0.38 for predicting no change", "work of separation": "an error in a change of 1.04 J/m², against a bar of 0.45 and 0.54 for predicting no change"}}, "known_limit": "Against measurements of liquid metals on crystals with a gap, this method's works of separation did worse than predicting no change. They are those of ideal, clean faces, and can be many times the measured ones, above all on diamond, SiC and nitrides. Our DFT code often warns that a k-mesh, which is shifted off Γ, lacks the crystal's symmetry. For 107 bulk crystals with that warning, the HSE06 gaps were within 0.1 eV of VASP's. Its effect on the slabs is untested.", "warnings": ["Nothing tests how far the two crystals would react in time, or whether this interface could be grown. Other faces, endings or oxygen contents can give very different values."], "substrate": {"formula": "BN", "space_group": "F-43m", "lattice_lengths_A": [3.611, 3.611, 3.611], "face": "(110)", "cells_in_the_ending": 1, "outer_planes_before_relaxing": "BN, BN at 1.3 Å, BN at 2.6 Å", "on_the_relaxed_bare_face": "each element's outermost atom lies at a depth of 0.0 Å for N and 0.2 Å for B", "hse06_gap_eV": 5.79, "r2scan_rvv10_gap_without_spin_orbit_coupling_eV": 4.96, "spin_orbit_coupling_included": false, "bare_ionisation_energy_eV": 7.95, "bare_electron_affinity_eV": 2.16}, "film": {"formula": "TiAl3", "space_group": "I4/mmm", "lattice_lengths_A": [3.816, 3.816, 8.548], "face": "(112)", "cells_in_the_ending": 1, "outer_planes_before_relaxing": "TiAl₃, TiAl₃ at 2.3 Å", "on_the_relaxed_bare_face": "each element's outermost atom lies at a depth of 0.0 Å for Al and 0.2 Å for Ti", "note": "The lattice lengths are the unstrained crystal's, and the bare levels the strained film's.", "bare_work_function_eV": 4.21}, "fit": "2 cells of TiAl₃(112) on 6 of BN(110), with [11-1] along [1-10], in 55.3 Å² and 180 atoms; the film is strained by +1.0% and +0.4% in the plane and +0.0% along its normal", "values": {"electron_barrier_eV": 2.82, "hole_barrier_eV": 2.98, "work_of_separation_J_per_m2": 1.93, "shortest_distance_across_A": 1.95, "interface_dipole_eV": -0.77}, "standard_errors": {}, "definitions": {"electron_barrier_eV": "The substrate's conduction edge less the Fermi level.", "hole_barrier_eV": "The Fermi level less the substrate's valence edge.", "work_of_separation_J_per_m2": "The energy to part the interface into two relaxed slabs, with the film still strained.", "shortest_distance_across_A": "The shortest distance between an atom of the substrate and one of the film.", "interface_dipole_eV": "How far joining raises the film's levels against the substrate's, from where a common vacuum level puts them."}, "search": ["the learned potential PET-MAD, with D3's dispersion, relaxed 32 placings, and has a work of separation of 1.80 J/m² for this one", "BN ends, before relaxing and in one cell of its face, in BN, BN at 1.3 Å, BN at 2.6 Å", "TiAl₃ ends, before relaxing and in one cell of its face, in TiAl₃, TiAl₃ at 2.3 Å"], "other_endings": [], "bonding": "shortest distance across 1.95 Å (Al–N, the film's atom first); contacts within 1.17 times their covalent radii and 0.7 Å of both atoms' shortest: Al–N 9.0 per nm² at 1.95–2.22 Å, Ti–N 5.4 per nm² at 2.00–2.68 Å, Al–B 3.6 per nm² at 2.30–2.37 Å, Ti–B 7.2 per nm² at 2.40–2.50 Å", "structure": {"cell_A": [[5.106, 0.0, 0.0], [0.0, 10.832, 0.0], [0.0, 0.0, 40.32]], "symbols": "B N B N B N B N B N B N B N B N B N B N B N B N B N B N B N B N B N B N B N B N B N B N B N B N B N B N B N B N B N B N B N B N B N B N B N B N B N B N B N B N B N B N B N B N B N B N B N B N B N B N B N B N B N B N B N B N B N B N B N B N B N B N B N B N B N B N Ti Al Al Al Ti Al Al Al Ti Al Al Al Ti Al Al Al Ti Al Al Al Ti Al Al Al Ti Al Al Al Ti Al Al Al Ti Al Al Al Ti Al Al Al Ti Al Al Al Ti Al Al Al", "substrate_atoms": 132, "positions_from_the_learned_potential_A": [[5.11, 3.42, 7.39], [1.28, 2.76, 7.17], [1.28, 1.8, 8.39], [5.11, 0.92, 8.41], [0.0, 10.83, 9.73], [1.28, 2.71, 9.72], [1.28, 1.81, 10.98], [0.0, 0.9, 10.98], [0.0, 3.61, 12.26], [1.28, 2.71, 12.26], [1.28, 1.81, 13.54], [0.0, 0.9, 13.54], [0.0, 0.0, 14.81], [1.28, 2.71, 14.81], [1.28, 1.81, 16.09], [0.0, 0.9, 16.09], [0.0, 10.83, 17.35], [1.28, 2.71, 17.35], [1.28, 1.8, 18.61], [0.0, 0.93, 18.64], [0.01, 10.82, 19.86], [1.3, 2.75, 19.86], [5.11, 7.03, 7.39], [1.28, 6.38, 7.17], [1.28, 5.41, 8.39], [5.11, 4.53, 8.41], [0.0, 3.61, 9.73], [1.28, 6.32, 9.72], [1.28, 5.42, 10.98], [0.0, 4.51, 10.98], [0.0, 7.22, 12.26], [1.28, 6.32, 12.26], [1.28, 5.42, 13.54], [0.0, 4.51, 13.54], [0.0, 3.61, 14.81], [1.28, 6.32, 14.81], [1.28, 5.42, 16.09], [0.0, 4.51, 16.09], [5.11, 3.61, 17.34], [1.28, 6.33, 17.36], [1.27, 5.41, 18.61], [5.1, 4.52, 18.62], [0.02, 3.57, 19.81], [1.27, 6.25, 19.87], [5.11, 10.64, 7.39], [1.28, 9.99, 7.17], [1.28, 9.02, 8.39], [5.11, 8.14, 8.41], [0.0, 7.22, 9.73], [1.28, 9.93, 9.72], [1.28, 9.03, 10.98], [0.0, 8.12, 10.98], [0.0, 10.83, 12.26], [1.28, 9.93, 12.26], [1.28, 9.03, 13.54], [0.0, 8.12, 13.54], [0.0, 7.22, 14.81], [1.28, 9.93, 14.81], [1.28, 9.03, 16.09], [0.0, 8.12, 16.09], [5.1, 7.23, 17.36], [1.27, 9.93, 17.37], [1.27, 9.03, 18.68], [5.1, 8.14, 18.68], [5.09, 7.1, 19.85], [1.28, 9.98, 19.89], [2.55, 3.42, 7.39], [3.83, 2.76, 7.17], [3.83, 1.8, 8.39], [2.55, 0.92, 8.41], [2.55, 10.83, 9.73], [3.83, 2.71, 9.72], [3.83, 1.81, 10.98], [2.55, 0.9, 10.98], [2.55, 3.61, 12.26], [3.83, 2.71, 12.26], [3.83, 1.81, 13.54], [2.55, 0.9, 13.54], [2.55, 0.0, 14.81], [3.83, 2.71, 14.81], [3.83, 1.81, 16.09], [2.55, 0.9, 16.09], [2.55, 10.83, 17.35], [3.83, 2.71, 17.36], [3.83, 1.8, 18.62], [2.56, 0.93, 18.63], [2.54, 10.82, 19.85], [3.83, 2.73, 19.92], [2.55, 7.03, 7.39], [3.83, 6.38, 7.17], [3.83, 5.41, 8.39], [2.55, 4.53, 8.41], [2.55, 3.61, 9.73], [3.83, 6.32, 9.72], [3.83, 5.42, 10.98], [2.55, 4.51, 10.98], [2.55, 7.22, 12.26], [3.83, 6.32, 12.26], [3.83, 5.42, 13.54], [2.55, 4.51, 13.54], [2.55, 3.61, 14.81], [3.83, 6.32, 14.81], [3.83, 5.42, 16.09], [2.55, 4.51, 16.09], [2.55, 3.6, 17.32], [3.83, 6.33, 17.36], [3.83, 5.41, 18.61], [2.56, 4.52, 18.62], [2.56, 3.5, 19.7], [3.82, 6.32, 19.83], [2.55, 10.64, 7.39], [3.83, 9.99, 7.17], [3.83, 9.02, 8.39], [2.55, 8.14, 8.41], [2.55, 7.22, 9.73], [3.83, 9.93, 9.72], [3.83, 9.03, 10.98], [2.55, 8.12, 10.98], [2.55, 10.83, 12.26], [3.83, 9.93, 12.26], [3.83, 9.03, 13.54], [2.55, 8.12, 13.54], [2.55, 7.22, 14.81], [3.83, 9.93, 14.81], [3.83, 9.03, 16.09], [2.55, 8.12, 16.09], [2.55, 7.23, 17.36], [3.83, 9.93, 17.38], [3.83, 9.02, 18.67], [2.55, 8.14, 18.68], [2.54, 7.12, 19.87], [3.83, 10.0, 19.95], [1.64, 9.12, 33.05], [1.42, 1.0, 33.15], [4.12, 10.43, 33.1], [4.12, 7.8, 33.1], [3.06, 0.99, 30.87], [3.09, 9.11, 30.8], [0.51, 7.76, 30.84], [0.52, 10.47, 30.83], [4.53, 9.11, 28.56], [4.53, 0.99, 28.56], [1.98, 10.47, 28.56], [1.98, 7.76, 28.56], [0.88, 0.99, 26.28], [0.88, 9.11, 26.28], [3.43, 7.76, 26.28], [3.43, 10.47, 26.28], [2.36, 9.13, 23.96], [2.38, 1.0, 24.06], [4.9, 10.46, 24.02], [4.89, 7.76, 24.08], [3.8, 0.89, 21.74], [3.9, 9.02, 21.73], [1.33, 7.74, 21.9], [1.31, 10.49, 21.79], [1.64, 3.7, 33.05], [1.42, 6.41, 33.15], [4.12, 5.02, 33.1], [4.12, 2.39, 33.1], [3.06, 6.41, 30.87], [3.09, 3.7, 30.8], [0.51, 2.35, 30.84], [0.52, 5.05, 30.83], [4.53, 3.7, 28.56], [4.53, 6.41, 28.56], [1.98, 5.05, 28.56], [1.98, 2.34, 28.56], [0.88, 6.41, 26.28], [0.88, 3.7, 26.28], [3.43, 2.34, 26.28], [3.43, 5.05, 26.28], [2.35, 3.7, 23.91], [2.29, 6.4, 24.07], [4.9, 5.07, 24.05], [4.91, 2.34, 24.01], [3.72, 6.44, 21.86], [3.99, 3.65, 21.83], [1.3, 2.23, 21.75], [1.18, 5.07, 21.71]], "relaxed_positions_A": [[5.11, 3.42, 7.39], [1.28, 2.76, 7.17], [1.28, 1.8, 8.39], [5.11, 0.92, 8.41], [0.0, 10.83, 9.73], [1.28, 2.71, 9.72], [1.28, 1.81, 10.98], [0.0, 0.9, 10.98], [0.0, 3.61, 12.26], [1.28, 2.71, 12.26], [1.28, 1.81, 13.54], [0.0, 0.9, 13.54], [0.0, 0.0, 14.81], [1.28, 2.71, 14.81], [1.28, 1.81, 16.09], [0.0, 0.9, 16.09], [0.0, 10.83, 17.37], [1.28, 2.7, 17.36], [1.28, 1.8, 18.64], [-0.0, 0.92, 18.65], [0.02, 10.8, 19.87], [1.28, 2.73, 19.88], [5.11, 7.03, 7.39], [1.28, 6.38, 7.17], [1.28, 5.41, 8.39], [5.11, 4.53, 8.41], [0.0, 3.61, 9.73], [1.28, 6.32, 9.72], [1.28, 5.42, 10.98], [0.0, 4.51, 10.98], [0.0, 7.22, 12.26], [1.28, 6.32, 12.26], [1.28, 5.42, 13.54], [0.0, 4.51, 13.54], [0.0, 3.61, 14.81], [1.28, 6.32, 14.81], [1.28, 5.42, 16.09], [0.0, 4.51, 16.09], [5.11, 3.6, 17.35], [1.28, 6.32, 17.36], [1.27, 5.4, 18.62], [5.11, 4.5, 18.63], [0.02, 3.56, 19.84], [1.27, 6.28, 19.86], [5.11, 10.64, 7.39], [1.28, 9.99, 7.17], [1.28, 9.02, 8.39], [5.11, 8.14, 8.41], [0.0, 7.22, 9.73], [1.28, 9.93, 9.72], [1.28, 9.03, 10.98], [0.0, 8.12, 10.98], [0.0, 10.83, 12.26], [1.28, 9.93, 12.26], [1.28, 9.03, 13.54], [0.0, 8.12, 13.54], [0.0, 7.22, 14.81], [1.28, 9.93, 14.81], [1.28, 9.03, 16.09], [0.0, 8.12, 16.09], [5.1, 7.22, 17.37], [1.27, 9.93, 17.37], [1.28, 9.02, 18.68], [5.1, 8.14, 18.68], [5.09, 7.11, 19.86], [1.27, 9.97, 19.89], [2.55, 3.42, 7.39], [3.83, 2.76, 7.17], [3.83, 1.8, 8.39], [2.55, 0.92, 8.41], [2.55, 10.83, 9.73], [3.83, 2.71, 9.72], [3.83, 1.81, 10.98], [2.55, 0.9, 10.98], [2.55, 3.61, 12.26], [3.83, 2.71, 12.26], [3.83, 1.81, 13.54], [2.55, 0.9, 13.54], [2.55, 0.0, 14.81], [3.83, 2.71, 14.81], [3.83, 1.81, 16.09], [2.55, 0.9, 16.09], [2.55, 10.83, 17.37], [3.83, 2.7, 17.37], [3.83, 1.8, 18.66], [2.55, 0.92, 18.64], [2.52, 10.81, 19.86], [3.82, 2.73, 19.93], [2.55, 7.03, 7.39], [3.83, 6.38, 7.17], [3.83, 5.41, 8.39], [2.55, 4.53, 8.41], [2.55, 3.61, 9.73], [3.83, 6.32, 9.72], [3.83, 5.42, 10.98], [2.55, 4.51, 10.98], [2.55, 7.22, 12.26], [3.83, 6.32, 12.26], [3.83, 5.42, 13.54], [2.55, 4.51, 13.54], [2.55, 3.61, 14.81], [3.83, 6.32, 14.81], [3.83, 5.42, 16.09], [2.55, 4.51, 16.09], [2.55, 3.6, 17.35], [3.83, 6.32, 17.35], [3.83, 5.38, 18.62], [2.56, 4.51, 18.62], [2.55, 3.56, 19.81], [3.83, 6.3, 19.81], [2.55, 10.64, 7.39], [3.83, 9.99, 7.17], [3.83, 9.02, 8.39], [2.55, 8.14, 8.41], [2.55, 7.22, 9.73], [3.83, 9.93, 9.72], [3.83, 9.03, 10.98], [2.55, 8.12, 10.98], [2.55, 10.83, 12.26], [3.83, 9.93, 12.26], [3.83, 9.03, 13.54], [2.55, 8.12, 13.54], [2.55, 7.22, 14.81], [3.83, 9.93, 14.81], [3.83, 9.03, 16.09], [2.55, 8.12, 16.09], [2.56, 7.22, 17.37], [3.83, 9.93, 17.38], [3.83, 9.02, 18.67], [2.55, 8.14, 18.68], [2.57, 7.12, 19.89], [3.82, 10.01, 19.98], [1.66, 8.92, 33.08], [1.45, 0.8, 33.18], [4.14, 10.23, 33.13], [4.14, 7.6, 33.13], [3.08, 0.79, 30.9], [3.12, 8.91, 30.83], [0.54, 7.56, 30.86], [0.54, 10.26, 30.86], [4.55, 8.91, 28.59], [4.55, 0.79, 28.59], [2.0, 10.27, 28.59], [2.0, 7.56, 28.59], [0.9, 0.79, 26.31], [0.9, 8.91, 26.31], [3.46, 7.56, 26.31], [3.46, 10.27, 26.31], [2.37, 8.92, 23.99], [2.44, 0.79, 24.07], [4.9, 10.25, 24.01], [4.91, 7.57, 24.1], [3.81, 0.75, 21.74], [3.84, 8.86, 21.64], [1.32, 7.55, 21.92], [1.31, 10.28, 21.83], [1.66, 3.5, 33.08], [1.45, 6.21, 33.18], [4.14, 4.82, 33.13], [4.14, 2.19, 33.13], [3.08, 6.21, 30.9], [3.12, 3.5, 30.83], [0.54, 2.15, 30.86], [0.54, 4.85, 30.86], [4.55, 3.5, 28.59], [4.55, 6.21, 28.59], [2.0, 4.85, 28.59], [2.0, 2.14, 28.59], [0.9, 6.21, 26.31], [0.9, 3.5, 26.31], [3.46, 2.14, 26.31], [3.46, 4.85, 26.31], [2.36, 3.48, 23.98], [2.35, 6.19, 24.07], [4.95, 4.85, 24.05], [4.92, 2.14, 24.01], [3.78, 6.24, 21.81], [3.95, 3.49, 21.82], [1.29, 2.02, 21.7], [1.28, 4.94, 21.63]], "largest_force_eV_per_A": 0.059}, "run_times": ["structure search with the learned potential PET-MAD and D3 (180 atoms): 486 s on 16 vCPUs (Intel Xeon).", "r²SCAN+rVV10 potentials and edges of a bulk crystal in our DFT code (2 atoms): 5 s on 16 vCPUs (AMD EPYC).", "HSE06 band edges of a bulk crystal in our DFT code (2 atoms): 6 s on 16 vCPUs (AMD EPYC).", "r²SCAN+rVV10 relaxation of a slab in our DFT code, 3 runs (48 to 180 atoms): 72 to 1,174 s each on 16 vCPUs (AMD EPYC, Intel Xeon).", "r²SCAN+rVV10 single point of a slab in our DFT code, 3 runs (48 to 180 atoms): 27 to 289 s each on 16 vCPUs (AMD EPYC, Intel Xeon)."]}